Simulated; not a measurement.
{"formula": "ZnSbI", "space_group": "Cmcm", "property": "effective masses", "method": {"name": "r²SCAN+rVV10 without spin–orbit coupling or phonons, as the bare bands' conductivity masses, averaged over each edge's carriers at 300 K", "program": "The DFT code and BoltzTraP2 26.3.1", "known_error": "In our tests against HSE06 with spin–orbit coupling, r²SCAN's mean masses were 8% off for the electrons of 12 semiconductors and 13% off for the holes of nine, which were mostly too light."}, "notes": ["The layers lie in the ac plane.", "A carrier's mass is the harmonic mean over directions.", "The distance to the next band is the least at one k-point, among the states within 0.1 eV of the edge.", "Spin–orbit coupling on its heavy atoms can change the masses markedly.", "Coordinates of k are in the reciprocal axes of the conventional cell."], "caution": "The crystal's structure or ground state is in some doubt; see the notes after the results.", "values": {"electron_mass_mₑ": 0.22, "electron_masses_by_direction_mₑ": {"along c": 0.11, "along b": 0.39, "along a": 0.47}, "electron_mass_within_layers_mₑ": 0.18, "electron_density_of_states_mass_mₑ": 0.24, "effective_density_of_conduction_states_at_300_K_per_cm3": 3e+18, "conduction_bottom_at": "zone-boundary point k = (0, 1, 0)", "distance_to_the_next_conduction_band_eV": 0.21, "hole_mass_mₑ": 0.31, "hole_masses_by_direction_mₑ": {"along a": 0.12, "along b": 1.1, "along c": 1.6}, "hole_mass_within_layers_mₑ": 0.23, "hole_density_of_states_mass_mₑ": 0.55, "effective_density_of_valence_states_at_300_K_per_cm3": 1e+19, "valence_top_at": "zone-boundary point k = (0, 1, 0)", "distance_to_the_next_valence_band_eV": 1.1}, "structure": {"cell": {"a": 4.592, "b": 21.115, "c": 4.165}, "sites": [["Zn", "4c", 0, 0.1044, 0.25], ["Sb", "4c", 0, 0.5448, 0.25], ["I", "4c", 0, 0.8174, 0.25]], "relaxed_in": "r²SCAN+rVV10", "starting_structure": "a guess, made by putting other elements into another crystal's structure, and relaxing or resizing it with learned potentials"}, "ground_state": {"method": "r²SCAN+rVV10", "program": "dft", "energy_above_hull_meV_per_atom": 3, "magnetic_order": "none"}, "notes_on_the_results": {"notes": ["The remaining notes are on the crystal's structure and ground state.", "The crystal's relaxation began in space group P2_1/m with 6 atoms in the primitive cell, and ended within 0.03 Å of the higher symmetry of space group Cmcm.", "At its size, the gap in r²SCAN+rVV10 is typically 20 to 40% too narrow, by our tests, and can be under half the real one."]}, "run_times": {"this_property": ["r²SCAN+rVV10 single point with band energies (6 atoms, 50 k-points, bands at 77 k-points): 22 s on 4 vCPUs (Intel Xeon).", "r²SCAN+rVV10 single point with band energies, 4 runs (6 atoms, 50 k-points): from 7 s (bands at 223 k-points) to 15 s (bands at 260 k-points) on 16 vCPUs (Intel Xeon), summing to 46 s.", "BoltzTraP2, band interpolation and Boltzmann transport (6 atoms, 3 bands, 528 irreducible k-points): 7 s on 4 vCPUs (AMD EPYC).", "Together these used 14 vCPU-minutes."]}}